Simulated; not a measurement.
{"property": "migration barrier, by several methods", "host": "GaAs", "host_structure": "zinc-blende", "defect": "interstitial He", "charge": 0, "unpaired_electrons": 0, "definition": "The highest point of the lowest path that was found on which the guest can travel without end in at least one direction, counted from the defect's lowest form (a form is a relaxed local minimum), at a fixed charge and spin. As for diffusion in equilibrium, the path needn't pass through that form, though a guest that starts there has to get out of it first. The guest may take a host atom's site while that atom stays beside it (within 3.3 Å for the lowest form, unless the path has a lower one, and about 4.7 Å on the way, or 0.3 Å more in the larger cell). It leaves out the energy to form the defect, and any trapping at others. That path is r²SCAN's, for travel in all three dimensions. Only this charge was tried. It needn't be the stable one at a given Fermi level.", "in_every_method": "The structures are r²SCAN's, in fixed supercells on the host's r²SCAN lattice, and the other methods' values are at those. A method shares the doubts of those that it builds on. There is no zero-point, thermal or spin–orbit term, and the two functionals have no added dispersion term. The values are for supercells with no spin polarisation, and a state with opposite moments on two parts of the defect can be lower.", "check_against_measurements": "The measured barriers were of guests and vacancies, mostly in silicon, all under 2.1 eV, and none of a halogen. RPA+ and CCSD(T) came no nearer than r²SCAN. The search can miss a lower form or path, which no later method would mend, and a measured barrier can include trapping or be along a harder direction.", "methods": [{"method": "r²SCAN", "program": "dft", "how": "Plane-wave PAW DFT, on the host's r²SCAN lattice, with the supercell fixed and all atoms free. Forms were relaxed from many starts and joined by climbing-image elastic bands, in r²SCAN at 420 eV, in 64 sites with 2×2×2 k-points. The search then went on from its low forms and hops in 216 sites with one mean-value k-point. In all it took 42 relaxations and 10 bands in r²SCAN. r²SCAN's barrier is from single points on the deciding structures, at 520 eV with 2×2×2 k-points. Those runs were made earlier, and aren't among the times below.", "known_error": "It missed 20 measured barriers in covalent semiconductors by 0.11 eV on average (at worst 0.75 too low).", "barrier_eV": 0.69}, {"method": "HSE06", "program": "dft", "how": "r²SCAN's value, plus the change from r²SCAN to HSE06 in self-consistent single points, in 64 sites at 520 eV with 2×2×2 k-points.", "known_error": "It missed 20 measured barriers in covalent semiconductors by 0.14 eV on average (at worst 0.76 too low).", "barrier_eV": 0.67}, {"method": "RPA+ on r²SCAN's orbitals", "program": "dft", "how": "r²SCAN's value, plus the change from r²SCAN to exact exchange with random-phase correlation and a local short-range correction, evaluated once on r²SCAN's orbitals. That is for the whole cell of 64 sites at 500 eV, without the cores' correlation, at the one k-point (½, ½, 0).", "known_error": "It missed 19 measured barriers in covalent semiconductors by 0.11 eV on average (at worst 0.78 too low). Another k-point moved its change by up to 0.24 eV in a test with a small gap, and by 0.03 or less in four others.", "barrier_eV": 0.69, "each_run_with_its_scf": ["36.2 minutes on 32 vCPUs, with 25 GiB", "33.0 minutes on 32 vCPUs, with 25 GiB"]}, {"method": "RPA+ on HSE06's orbitals", "program": "dft", "how": "HSE06's value, plus the change from HSE06 to exact exchange with random-phase correlation and a local short-range correction, evaluated once on HSE06's orbitals. That is for the whole cell of 64 sites at 500 eV, without the cores' correlation, at the one k-point (½, ½, 0).", "known_error": "It missed 20 measured barriers in covalent semiconductors by 0.11 eV on average (at worst 0.77 too low). Other k-points moved its change by up to 0.05 eV in five hops in Si and Ge.", "barrier_eV": 0.69, "each_run_with_its_scf": ["38.7 minutes on 32 vCPUs, with 32 GiB", "39.7 minutes on 32 vCPUs, with 32 GiB"]}, {"method": "CCSD(T) embedded in RPA+", "program": "dft", "how": "The value in RPA+ on HSE06's orbitals, plus the change when coupled cluster with singles, doubles and perturbative triples replaces it for 96 electrons on and around 1 He, 3 As and 4 Ga, in the same cell and at the same k-point. It keeps about 8 to 11 virtual natural orbitals for each occupied one, with an MP2 correction for more. The rest of the crystal stays in RPA+.", "known_error": "It missed 20 measured barriers in covalent semiconductors by 0.11 eV on average (at worst 0.73 too low). A larger region or more virtual orbitals moved it by up to 0.03 eV in five simple closed-shell hops.", "doubts": ["Some of these results are doubtful; see the notes after them."], "barrier_eV": 0.69, "each_run_with_its_scf_and_rpa": ["89.8 minutes on 60 vCPUs, with 69 GiB", "219.9 minutes on 60 vCPUs, with 70 GiB"], "notes_on_the_results": {"doubts": ["The region's orbitals weren't clearly set apart from the rest in both structures, so the two regions may not be alike."]}}], "warnings_in_those_runs": {"correlation_precision": "With these settings, the correlated method runs partly below double precision."}, "structures": {"about": "r²SCAN's places in the smaller cell, in Å, of the atoms near the change, at the minimum and then at the saddle, where like atoms are paired by nearness. The saddle needn't lie beside the minimum, so the arrows needn't show a single hop, and an atom's periodic image may be nearer to the guest than the place that is shown. A star marks CCSD(T)'s region.", "unit_cell_ang": [[5.667, 0.0, 0.0], [0.0, 5.667, 0.0], [0.0, 0.0, 5.667]], "supercell_ang": [[0.0, -11.334, 0.0], [-11.334, 0.0, 0.0], [0.0, 0.0, -11.334]], "atoms": ["He* 0.00 0.00 0.00 → 0.75 0.75 0.75", "As* 0.00 2.84 0.00 → -0.05 2.89 -0.05", "As* 0.00 0.00 2.84 → -0.05 -0.05 2.89", "As* 2.84 0.00 0.00 → 2.89 -0.05 -0.05", "Ga* 1.44 1.44 -1.45 → 1.46 1.46 -1.46", "Ga* 1.44 -1.44 1.44 → 1.46 -1.46 1.46", "Ga* -1.44 1.44 1.44 → -1.46 1.46 1.46", "Ga* -1.45 -1.45 -1.44 → -1.40 -1.40 -1.40", "As 0.00 0.00 -2.84 → 0.01 0.01 -2.83", "As 0.00 -2.84 0.00 → 0.01 -2.83 0.01", "As -2.84 0.00 0.00 → -2.83 0.01 0.01"]}, "run_times": ["r²SCAN single point, in the DFT code, 2 runs (65 atoms): 40 to 43 s each on 16 vCPUs (AMD EPYC).", "HSE06 single point, in the DFT code, 2 runs (65 atoms): 312 to 362 s each on 16 vCPUs (AMD EPYC).", "RPA+ single point on r²SCAN's orbitals, in the DFT code, 2 runs (65 atoms): 1,984 to 2,174 s each on 32 vCPUs (AMD EPYC).", "RPA+ single point on HSE06's orbitals, in the DFT code, 2 runs (65 atoms): 2,325 to 2,381 s each on 32 vCPUs (AMD EPYC).", "CCSD(T) within RPA+ single point on HSE06's orbitals, in the DFT code, 2 runs (65 atoms): 5,390 to 13,198 s each on 60 vCPUs (AMD EPYC, Intel Xeon)."]}